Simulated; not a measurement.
{"formula": "Ca2AgIn5", "space_group": "Cmcm", "property": "Bader charges", "method": {"name": "r²SCAN, with Bader's analysis of the density", "program": "our DFT code", "known_error": "In our tests on over 100 crystals, our DFT code's and VASP's mean charges of an element differed by 0.01 e in the median, and by about 0.3 e at most, in perchlorates, where our DFT code's match a calculation with all the electrons."}, "notes": ["Sites are numbered by element in the order of the structure's list, and are given only where an element's atoms differ by 0.05 e or more.", "A Bader charge is not an oxidation state: in a salt it's usually smaller, and in an alloy it also counts how the atoms share the space.", "Our own script averages the atoms' charges, and gives any maximum of the density on a bond between two like atoms of a non-metal or metalloid to those atoms.", "Electrons between the atoms, as in an electride, count as an atom's unless the density has a maximum there."], "structure": {"cell": {"a": 4.579, "b": 18.208, "c": 10.193}, "sites": [["Ca", "4a", 0, 0, 0], ["Ca", "4c", 0, 0.1886, 0.25], ["Ag", "4c", 0, 0.547, 0.25], ["In", "4c", 0, 0.3995, 0.25], ["In", "8f", 0, 0.1987, 0.6031], ["In", "8f", 0, 0.3625, 0.5375]], "relaxed_in": "r²SCAN", "starting_structure": "a guess, made by putting other elements into a known structure and scaling its cell"}, "values": {"mean_charges_e": {"Ca": 1.39, "Ag": -0.89, "In": -0.38}, "charges_of_unlike_sites_e": {"Ca1": 1.42, "Ca2": 1.36, "In1": -0.16, "In2": -0.36, "In3": -0.51}, "mean_basin_volumes_Å3": {"Ca": 16.3, "Ag": 33.2, "In": 29.3}}, "ground_state": {"method": "r²SCAN", "program": "our DFT code", "energy_above_hull_meV_per_atom": 94, "magnetic_order": "none"}, "run_times": {"this_property": ["Our DFT code, r²SCAN single point with Bader charges (16 atoms, 270 k-points): 30 s on 16 vCPUs (AMD EPYC)."]}}